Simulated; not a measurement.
{"formula": "Li3RaSb2", "space_group": "C2/m", "property": "band gap", "method": {"name": "HSE06, without phonons or spin–orbit coupling, but for the values that name the coupling", "program": "dft", "known_error": "In our tests on 27 semiconductors to which it gave under 1 eV, HSE06 missed the measured gap by 0.2 eV on average."}, "notes": ["HSE06's band edges were sought on its k-mesh, at points where the ground state's bands lie at or near their edges, and where its own levels pointed to a narrower gap. So a place that symmetry doesn't fix is usually taken from those bands, and is only rough.", "The change that spin–orbit coupling makes to the gap is from HSE06 made self-consistent with it.", "In our tests on 16 gaps under 4 eV, HSE06 with the coupling was 0.2 eV narrower than measured on average, and it can be 1 eV narrower in an ionic crystal.", "Coordinates of k are in the reciprocal axes of the conventional cell.", "The remaining notes are on the crystal's structure and ground state.", "Nearly all the compounds of Ra from which the hull is built are copies of like elements' compounds, so a missing competing phase is likelier than usual."], "values": {"band_gap_eV": 0.48, "gap_type": "indirect", "valence_top_at": "near k = (0.53, 0, −0.44)", "conduction_bottom_at": "zone-boundary point k = (0.5, 0.5, −0.5)", "least_direct_gap_eV": 0.95, "least_direct_gap_at": "near k = (0.43, 0, −0.48)", "band_gap_with_spin_orbit_eV": 0.37, "least_direct_gap_with_spin_orbit_eV": 0.88}, "structure": {"cell": {"a": 17.16, "b": 4.826, "c": 8.455, "beta": 114.11}, "sites": [["Li", "4i", 0.0242, 0, 0.3513], ["Li", "4i", 0.3143, 0, 0.5448], ["Li", "4i", 0.3968, 0, 0.3148], ["Ra", "4i", 0.1519, 0, 0.0838], ["Sb", "4i", 0.1764, 0, 0.6586], ["Sb", "4i", 0.4798, 0, 0.8181]], "relaxed_in": "r²SCAN+rVV10", "starting_structure": "a guess, made by putting other elements into another crystal's structure, with its cell estimated from like compounds, by learned potentials and a fit to DFT's volumes"}, "ground_state": {"method": "r²SCAN+rVV10", "program": "dft", "energy_above_hull_meV_per_atom": 17, "band_gap_eV": 0.27, "band_gap_with_spin_orbit_eV": 0.19, "magnetic_order": "none"}, "run_times": {"this_property": ["HSE06 single point with band energies, 3 runs (12 atoms, 48 k-points): from 27 s (bands at 10 k-points) to 31 s (bands at 11 k-points) on 32 vCPUs (Intel Xeon), summing to 87 s.", "HSE06 single point with band energies (12 atoms, 16 k-points, bands at 3 k-points): 16 s on 16 vCPUs (Intel Xeon).", "HSE06+SOC single point with band energies (12 atoms, 16 k-points, bands at 3 k-points): 8.1 min on 32 vCPUs (Intel Xeon).", "Together these used 5.2 vCPU-hours."]}}